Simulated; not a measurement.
{"series": "Covers on the 1.05 nm (110) film of RhAl (CsCl type)", "what_changes": "the element on its upper face, at 8.0 atoms per nm²", "about": "These values are gathered from the members' own records, and the series may have further members that aren't given here. A pair of members is compared in the methods that have both. The methods disagree on it if two put it in opposite orders, each by more than any stated margin, and it's otherwise too close to tell if one is within that margin. Signs are counted likewise. A percentage is null where the mean size is within the margin. Agreement between methods doesn't show that they're right.", "quantities": [{"quantity": "the change in the ballistic conductance along [001], in % of the bare film's", "methods_and_checks": ["Plane-wave DFT in VASP, for perfect, free-standing cuts through the crystal, relaxed in r²SCAN, and scaled to each other method's lattice. The cover has one atom in each repeat of the bare film, or 8.0 per nm². It's perfectly ordered, so it changes the bands but scatters nothing. Its atoms lie 3.0 Å apart, in rows that are 4.2 Å apart and run at 0° to [001] and 90° to [1-10]. Sizes are nominal. The ballistic conductance counts the open channels at 300 K, and isn't a resistivity. It hasn't been checked against measurements."], "members": [{"member": "Cl", "note": "Cl atoms this close in their rows probably repel one another, so they bind more weakly than in a sparser cover, and their overlap may be much of the change in conductance.", "r²SCAN": -12.0, "PBEsol": -12.0, "RPBE": -12.0}, {"member": "F", "r²SCAN": -11.0, "PBEsol": -12.0, "RPBE": -14.0}, {"member": "H", "r²SCAN": -18.0, "PBEsol": -18.0, "RPBE": -19.0}, {"member": "N", "note": "It has moments in r²SCAN, unlike the bulk in these runs. r²SCAN tends to overestimate a metal's moments, so they may be too large or spurious. The methods differ by over half on the largest moment, which is part of their spread. In r²SCAN the cover is unstable to its molecules at this coverage.", "r²SCAN": -12.0, "PBEsol": -8.0, "RPBE": -7.0}, {"member": "O", "r²SCAN": -8.0, "PBEsol": -8.0, "RPBE": -8.0}], "agreement": {"margin": 3.0, "all methods": {"on_each_member's_sign": {"agree": 5, "disagree": 0}, "on_each_pair's_order": {"agree": 5, "disagree": 0, "too_close_to_tell": 5}}, "PBEsol against r²SCAN": {"on_each_member's_sign": {"agree": 5, "disagree": 0}, "on_each_pair's_order": {"agree": 5, "disagree": 0, "too_close_to_tell": 5}, "mean_difference": 0.6, "mean_absolute_difference_as_percent_of_the_mean_size": 8.2, "mean_absolute_difference_in_changes_between_members_as_percent_of_their_mean_size": 47.6}, "RPBE against r²SCAN": {"on_each_member's_sign": {"agree": 5, "disagree": 0}, "on_each_pair's_order": {"agree": 5, "disagree": 0, "too_close_to_tell": 5}, "mean_difference": 0.2, "mean_absolute_difference_as_percent_of_the_mean_size": 14.8, "mean_absolute_difference_in_changes_between_members_as_percent_of_their_mean_size": 81.0}}}, {"quantity": "the change in the ballistic conductance along [1-10], in % of the bare film's", "methods_and_checks": ["Plane-wave DFT in VASP, for perfect, free-standing cuts through the crystal, relaxed in r²SCAN, and scaled to each other method's lattice. The cover has one atom in each repeat of the bare film, or 8.0 per nm². It's perfectly ordered, so it changes the bands but scatters nothing. Its atoms lie 3.0 Å apart, in rows that are 4.2 Å apart and run at 0° to [001] and 90° to [1-10]. Sizes are nominal. The ballistic conductance counts the open channels at 300 K, and isn't a resistivity. It hasn't been checked against measurements."], "members": [{"member": "Cl", "note": "Cl atoms this close in their rows probably repel one another, so they bind more weakly than in a sparser cover, and their overlap may be much of the change in conductance.", "r²SCAN": -11.0, "PBEsol": -14.0, "RPBE": -14.0}, {"member": "F", "r²SCAN": -3.0, "PBEsol": -5.0, "RPBE": -5.0}, {"member": "H", "r²SCAN": 0.0, "PBEsol": -1.0, "RPBE": -3.0}, {"member": "N", "note": "It has moments in r²SCAN, unlike the bulk in these runs. r²SCAN tends to overestimate a metal's moments, so they may be too large or spurious. The methods differ by over half on the largest moment, which is part of their spread. In r²SCAN the cover is unstable to its molecules at this coverage.", "r²SCAN": -7.0, "PBEsol": 2.0, "RPBE": 2.0}, {"member": "O", "r²SCAN": -21.0, "PBEsol": -20.0, "RPBE": -22.0}], "agreement": {"margin": 3.0, "all methods": {"on_each_member's_sign": {"agree": 2, "disagree": 0, "too_close_to_tell": 3}, "on_each_pair's_order": {"agree": 7, "disagree": 2, "too_close_to_tell": 1}}, "PBEsol against r²SCAN": {"on_each_member's_sign": {"agree": 2, "disagree": 0, "too_close_to_tell": 3}, "on_each_pair's_order": {"agree": 7, "disagree": 1, "too_close_to_tell": 2}, "mean_difference": 0.8, "mean_absolute_difference_as_percent_of_the_mean_size": 38.1, "mean_absolute_difference_in_changes_between_members_as_percent_of_their_mean_size": 54.0}, "RPBE against r²SCAN": {"on_each_member's_sign": {"agree": 2, "disagree": 0, "too_close_to_tell": 3}, "on_each_pair's_order": {"agree": 7, "disagree": 2, "too_close_to_tell": 1}, "mean_difference": 0.0, "mean_absolute_difference_as_percent_of_the_mean_size": 42.9, "mean_absolute_difference_in_changes_between_members_as_percent_of_their_mean_size": 52.0}}}]}